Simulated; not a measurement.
{"reaction": "CrO2Cl2 + HN(CH3)2 → CrO2(N(CH3)2)Cl + HCl", "what": "Protolysis in the gas: the N(CH3)2 of HN(CH3)2 takes the place of Cl on Cr, and that leaves with its H.", "about": "One reaction of two uncharged molecules in the gas. The first is a precursor for atomic layer or chemical vapour deposition, a fragment of one or the product of its earlier exchanges, and the other a co-reactant, etchant, by-product or radical that it may meet. Such reactions run where doses overlap, and are only analogues of those on a surface. The reaction was listed by rule, so the same pair may react faster in another way, and its molecules may never have been made. Each is taken as a monomer, though some, such as BH3 and many of Al's, dimerise. Formulas show which atoms are joined, and no multiple bonds.", "method": {"program": "PySCF 2.15.1, in Gaussian basis sets with density fitting. Elements beyond Kr have scalar-relativistic core potentials, and lighter ones no relativity.", "search": "The learned potential OrbMol-v2 searched each molecule's shapes, conformers and spins. It sought the path from random guesses with the bonds half made, and by drawing the free molecules together, and followed each saddle down on both sides. Isomers of one complex are taken to interconvert freely.", "structures": "The lowest few forms of each molecule and the lowest path's saddles were relaxed in ωB97X-D3(BJ), in def2-TZVP with def2-SVP on C and H. So were that path's intermediates, and the reactants' complex and the deepest one where the potential binds them by over 34 kJ/mol, in one whole spin. That functional also gave the harmonic vibrations (by finite differences), the dipoles, the Mayer bond orders and the Hirshfeld charges, whose free atoms are spherical, spin-restricted Hartree–Fock ones.", "energies": "Single points on those structures in def2-TZVPD, with no counterpoise correction. ωB97M-V is the main method, and each molecule has the spin that is lowest in it. Open shells are unrestricted, and so is a singlet saddle, pair's complex or molecule with a partly filled d shell, where ωB97X-D3(BJ) finds that lower. Those states were tested for stability only in that functional, from which the others start. The d⁰ molecules of Cr, Ru and Os were tested too, unless a doubt says otherwise, but are taken as open shells only where all four functionals prefer that by 8 kJ/mol or more, since exact exchange favours it. Other singlet molecules are restricted and untested. r²SCAN has no exact exchange, and usually puts barriers too low. Spin–orbit coupling is left out, but for the levels of free O, OH and halogen atoms, which are from separate first-order PBE0 runs in our DFT code.", "CCSD(T)": "On restricted Hartree–Fock orbitals with a frozen core, in def2-TZVPP, plus MP2's change on going to def2-QZVPP. It isn't extrapolated to a complete basis. Transition metals' outer s and p shells, and the d shells of Ga to Br and In to I, are correlated in these valence bases with no counterpoise correction, which overbinds their saddles and complexes (by up to 26 kJ/mol, or 39%, in a few tests in MP2).", "thermal_terms": "Ideal gases at 1 bar, of rigid rotors with unscaled harmonic vibrations, each in one conformer. The entropy of modes under about 100 cm⁻¹ is damped by Grimme's formula. All the methods share these terms.", "rates": "Transition-state theory from the free reactants over each saddle, with Eckart's tunnelling. That is in series with their meeting, as hard spheres 5 Å across, and with the products' parting, by detailed balance with such a meeting (or for a single product, with its falling apart at kT/h). They're forward rates, in the limit of high pressure, with any complex in a steady state. An error of 10 kJ/mol changes one eightfold at 300 °C. The shared entropies' error can be tenfold too, and isn't in the spread."}, "known_errors": ["Against measurements on small molecules, ωB97M-V missed three of our five marks. Its reaction enthalpies are off by 7 kJ/mol on average (8%) in 27 cases with no transition metal, which passed, and by 20 (24%) in 14 with one, which missed. Its 16 rates of abstraction are off threefold on average, which passed. Its 12 other rates are off twentyfold, and their changes between like cases by 106%, which missed. The worst are its only two of transition metals: Ti(NMe2)4 with NH3 is ten million times too slow, for no known reason, and Fe(CO)4 with H2, which changes spin, 20,000 times too fast. Its 20 activation energies are off by 7 kJ/mol (42%), which missed. In that order CCSD(T), which lacks that Ti case, is off by 6%, 16%, elevenfold, eightfold and 21%. Four more cases have no calculated rate. Nearly all the rates are of silanes and germanes, and none is of Mo, W, Ru, Rh or Ir, nor of an exchange between centres, a silylation, an addition to an oxo or a transfer of O.", "In 47 random cases with a rate, most of them small, a separate search from other random starts gave one over ten times higher in 1 (2%), by 300,000 times, and over ten times lower in 2.", "DFT refines only the potential's lowest saddle for a stage, unless that fails. "], "molecules": {"CrO2Cl2": {"spin": "singlet", "reacting_bonds": ["Cr–Cl 2.11 Å, order 1.05"], "charges_e": ["Cr +0.70"], "dipole_D": 0.34, "symmetry_number": 2}, "HN(CH3)2": {"spin": "singlet", "reacting_bonds": ["H–N 1.01 Å, order 0.98"], "dipole_D": 1.07, "symmetry_number": 1}, "CrO2(N(CH3)2)Cl": {"spin": "singlet", "reacting_bonds": ["Cr–N 1.75 Å, order 1.11"], "charges_e": ["Cr +0.68"], "dipole_D": 5.38, "symmetry_number": 1}, "HCl": {"spin": "singlet", "reacting_bonds": ["H–Cl 1.28 Å, order 0.99"], "dipole_D": 1.26, "symmetry_number": 1}}, "reaction_enthalpy_at_298_K_kJ_mol": {"ωB97M-V": -26.6, "PW6B95-D3(BJ)": -25.1, "PBE0-D3(BJ)": -27.1, "r²SCAN-D4": -27.0, "CCSD(T)": -41.2, "range": "16.1 kJ/mol, 55% of their mean size", "signs": "agree"}, "of_which_zero_point_kJ_mol": -12.3, "reaction_entropy_at_298_K_J_mol_K": -17.7, "ωB97M-V_reaction_free_energy_at_1_bar_kJ_mol": {"100 °C": -19.6, "200 °C": -17.4, "300 °C": -15.3, "400 °C": -13.3}, "paths": [{"whole_spin": "singlet", "tries": 128, "path": "The lowest found. A lower one may exist.", "stages": [{"saddle_between": "the reactants' complex and the products' complex, by descents in DFT", "imaginary_mode_cm-1": "482i", "enthalpy_over_the_free_reactants_at_298_K_kJ_mol": {"ωB97M-V": 29.4, "PW6B95-D3(BJ)": 33.9, "PBE0-D3(BJ)": 19.2, "r²SCAN-D4": 12.5, "CCSD(T)": 20.8, "range": "21.4 kJ/mol, 92% of their mean size", "signs": "agree"}, "of_which_zero_point_kJ_mol": -8.8, "entropy_at_298_K_J_mol_K": -164.0, "parting": ["Cr–Cl 3.20 Å, order 0.21", "H–N 1.21 Å, order 0.48"], "forming": ["Cr–N 1.91 Å, order 0.83", "H–Cl 1.60 Å, order 0.56"], "charge_on_the_first_reactants_atoms_e": -0.28, "structure_Å": "Cr 0.00 0.00 0.00; Cl -0.48 1.32 1.56; Cl 2.29 2.18 -0.51; O -1.23 -0.89 -0.24; O 1.19 -0.91 0.29; C -0.92 1.48 -2.17; H -1.75 0.80 -2.41; H -1.23 2.17 -1.36; H -0.66 2.09 -3.05; N 0.27 0.73 -1.75; H 1.16 1.46 -1.39; C 0.77 -0.21 -2.76; H 0.95 0.34 -3.70; H 0.05 -1.02 -2.94; H 1.73 -0.63 -2.41"}], "lowest_complexes_found": [{"what": "the reactants' complex", "enthalpy_over_the_free_reactants_at_298_K_kJ_mol": {"ωB97M-V": -59.4, "PW6B95-D3(BJ)": -55.9, "PBE0-D3(BJ)": -57.6, "r²SCAN-D4": -60.1, "range": "4.2 kJ/mol, 7% of their mean size", "signs": "agree"}, "entropy_at_298_K_J_mol_K": -173.7, "parting": ["Cr–Cl 2.25 Å, order 0.91", "H–N 1.02 Å, order 0.93"], "forming": ["Cr–N 2.15 Å, order 0.57", "H–Cl 2.46 Å, order 0.04"], "charge_on_the_first_reactants_atoms_e": -0.3}]}], "rates": {"°C": [100, 200, 300, 400], "log10_rate_constant_cm3_per_molecule_and_s": {"ωB97M-V": [-19.1, -18.1, -17.5, -17.0], "PW6B95-D3(BJ)": [-19.7, -18.6, -17.9, -17.3], "PBE0-D3(BJ)": [-17.7, -17.0, -16.5, -16.2], "r²SCAN-D4": [-16.7, -16.3, -15.9, -15.7], "CCSD(T)": [-17.9, -17.2, -16.7, -16.3], "range": [3.0, 2.3, 2.0, 1.6]}, "ωB97M-V_log10_chance_per_collision": [-9.7, -8.8, -8.1, -7.7], "ωB97M-V_limited_at_300_°C_by": "a saddle", "ωB97M-V_tunnelling_factor_at_the_highest_saddle": [1.2, 1.1, 1.1, 1.1]}, "run_times": ["search over shapes, conformers and spins, with the learned potential OrbMol-v2, 4 runs (2 to 13 atoms): 10 to 45 s each on 4 vCPUs (AMD EPYC).", "ωB97X-D3(BJ) relaxations and vibrations, and single points in four functionals, in PySCF, 4 runs (5 to 13 atoms): 191 to 1,545 s each on 8 vCPUs (AMD EPYC, Intel Xeon).", "ωB97X-D3(BJ) relaxations and vibrations, and single points in four functionals, in PySCF, 2 runs (2 to 10 atoms): 8 to 95 s each on 4 vCPUs (AMD EPYC).", "search for a reaction's path, with the learned potential OrbMol-v2, 2 runs (15 atoms): 376 to 472 s each on 16 vCPUs (AMD EPYC).", "ωB97X-D3(BJ) saddle search and vibrations, and single points in four functionals, in PySCF (15 atoms): 2,836 s on 8 vCPUs (Intel Xeon).", "ωB97X-D3(BJ) relaxation of a complex, its vibrations, and single points in four functionals, in PySCF (15 atoms): 1,458 s on 8 vCPUs (Intel Xeon).", "CCSD(T) in a triple-zeta basis, and MP2 in that and a quadruple-zeta one, in PySCF (15 atoms): 4,961 s on 32 vCPUs (Intel Xeon).", "CCSD(T) in a triple-zeta basis, and MP2 in that and a quadruple-zeta one, in PySCF (5 atoms): 278 s on 8 vCPUs (AMD EPYC).", "CCSD(T) in a triple-zeta basis, and MP2 in that and a quadruple-zeta one, in PySCF, 2 runs (2 to 10 atoms): 4 to 91 s each on 4 vCPUs (AMD EPYC).", "CCSD(T) in a triple-zeta basis, and MP2 in that and a quadruple-zeta one, in PySCF (13 atoms): 2,133 s on 16 vCPUs (AMD EPYC)."]}